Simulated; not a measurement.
{"formula": "La(SeO3)2", "space_group": "P2_1/c", "property": "magnetic ground state among collinear orders", "method": {"name": "r²SCAN", "program": "dft", "known_error": "On insulators without a U in our tests, it told rightly whether a magnet has a net moment or is an antiferromagnet in 124 of 135, missed measured ordered moments by 0.4 μB on average, and gave an order to 9 of 22 that really have none. Its competing phases and elements may have used any of our builds. Put on one zero, their energies agreed within 0.13 meV per atom in nine of ten, but about one magnetic run in fifty ended in another state."}, "notes": ["The moments are spins alone, and a site's is that within a sphere whose radius is about 0.4 of its atom's shortest bond.", "A label such as Se2 counts that element's sites, in the structure's order."], "caution": "Some of these results are doubtful; see the notes after them.", "values": {"magnetic_order": "antiferromagnetic", "kind_of_order_is_decided_in_this_method": true, "net_moment_μB_per_formula_unit": 0.0, "site_moments_μB": {"Se2": [0.07, -0.07], "O2": [0.09, -0.09], "O3": [0.12, -0.12], "O5": [0.13, -0.13], "O6": [0.18, -0.18]}, "list_of_orders": [{"order": "the ground state's order (spins opposed in all of the O6–O6 pairs at 3.63 Å, none at 5.39 Å, all at 5.58 Å and none at 5.77 Å)", "energy_meV_per_magnetic_atom": -4.8}, {"order": "spins opposed in all of the O6–O6 pairs at 3.63 Å, all at 5.39 Å, all at 5.58 Å and none at 5.77 Å", "energy_meV_per_magnetic_atom": -4.6}, {"order": "spins opposed in none of the O6–O6 pairs at 3.63 Å, none at 5.39 Å, all at 5.58 Å and half at 5.77 Å", "energy_meV_per_magnetic_atom": -4.5}, {"order": "spins opposed in none of the O6–O6 pairs at 3.63 Å, all at 5.39 Å, all at 5.58 Å and half at 5.77 Å", "energy_meV_per_magnetic_atom": -4.3}, {"order": "parallel spins", "energy_meV_per_magnetic_atom": 0}]}, "structure": {"cell": {"a": 7.302, "b": 11.333, "c": 9.109, "beta": 128.75}, "sites": [["La", "4e", 0.2468, 0.0931, 0.4922], ["Se", "4e", 0.183, 0.7053, 0.9218], ["Se", "4e", 0.2698, 0.0895, 0.0812], ["O", "4e", 0.0068, 0.6003, 0.9142], ["O", "4e", 0.0283, 0.7634, 0.1905], ["O", "4e", 0.1227, 0.0895, 0.1659], ["O", "4e", 0.3881, 0.6065, 0.9642], ["O", "4e", 0.4277, 0.2134, 0.1546], ["O", "4e", 0.4629, 0.5209, 0.6773]], "relaxed_in": "r²SCAN", "starting_structure": "a guess, made by putting other elements into another crystal's structure, and relaxing or resizing it with learned potentials"}, "ground_state": {"method": "r²SCAN", "program": "dft", "energy_above_hull_meV_per_atom": 95}, "notes_on_the_results": {"notes": ["By their coarse meshes of k-points, the list's energies can be several meV off.", "Learned potentials relaxed some other structures of this formula and put them higher, and DFT didn't calculate them, so one may still be lower.", "Spins are parallel out to 2.82 Å, and opposed in all of the O2–O3 pairs at 2.94 Å and in none of the O3–O3 pairs at 3.11 Å.", "This is the lowest state found from 14 collinear starts. The list's distances and energies, per magnetic atom, are from rougher runs with fewer k-points, on the structure relaxed from parallel spins. With the full k-points, and relaxed only where that promised a gain, this state lies 4.8 meV per magnetic atom below parallel spins. Relaxing this order promised next to no gain, so its structure is the one to which the parallel start relaxed. The list leaves out further states, from −4.3 up. The atoms that count as magnetic here are 2/3 of the O.", "Where a spin is spread over several atoms, as here, the gap in r²SCAN was typically about half of HSE06's in our tests."]}}